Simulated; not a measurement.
{"formula": "Ca3Gd4O9", "space_group": "R3", "property": "surface energy and band edges", "of": {"face": "(1 0 -1 7)", "terminations": ["O, with O at 0.22 Å and O at 0.59 Å beneath it as cut", "O, with O at 0.30 Å, O at 0.51 Å and CaO at 0.98 Å beneath it as cut"]}, "method": {"name": "r²SCAN on a slab", "program": "dft"}, "notes": ["The cut breaks 11.8 Gd–O (2.21 to 2.66 Å) and 7.1 Ca–O (2.65 to 2.75 Å) bonds per nm², for the two new faces together.", "The slab's two sides differ, so its energy and stress are their means, and any pair of numbers is in the order of the terminations.", "The slab is bare and stoichiometric. A learned potential (PET-OMat, with Tb for Gd) chose its cut and starting positions, from which r²SCAN relaxed it, with its middle held.", "The remaining notes are on the crystal's structure and ground state.", "The gap in r²SCAN is typically 20 to 30% too narrow, by our tests.", "r²SCAN can choose the wrong magnetic order, or give one to a crystal that really has none."], "caution": "The crystal's structure or ground state is in some doubt; see the notes after the results.", "values": {"mean_surface_energy_J_per_m2": null, "ionisation_energy_eV": null, "electron_affinity_eV": null}, "structure": {"cell": {"a": 5.839, "c": 25.449}, "sites": [["Ca", "3a", 0, 0, 0], ["Ca", "3a", 0, 0, 0.1812], ["Ca", "3a", 0, 0, 0.5652], ["Gd", "3a", 0, 0, 0.3083], ["Gd", "3a", 0, 0, 0.4352], ["Gd", "3a", 0, 0, 0.7425], ["Gd", "3a", 0, 0, 0.8732], ["O", "9b", 0.023, 0.6506, 0.0372], ["O", "9b", 0.0411, 0.3372, 0.9236], ["O", "9b", 0.0436, 0.7079, 0.485]], "relaxed_in": "r²SCAN", "starting_structure": "a guess, made by putting other elements into a known structure and scaling its cell", "slab": {"atoms": 192, "thickness_A": 17.7, "surface_cell": {"a": 5.84, "b": 29.06, "gamma": 90.0}}}, "ground_state": {"method": "r²SCAN", "program": "dft", "energy_above_hull_meV_per_atom": 143, "magnetic_order": "antiferromagnetic", "kind_of_order_is_decided_in_this_method": false}, "notes_on_the_results": {"notes": ["The slab, or the cell that it's set against, may not have kept the crystal's state of spins and orbitals, since the slab has under a quarter of that cell's gap. More than 3.5 Å below the face, neighbouring atoms move 0.5 Å against each other as the slab relaxes, so it may no longer be a piece of this crystal. So its figures are unreliable, and none is given as a value.", "The remaining notes are on the crystal's structure and ground state.", "The crystal's relaxation moved far from the starting structure.", "The magnetic order is undecided, since the lowest states are too close to rank with confidence.", "The gap depends on the order: in r²SCAN and on the same k-points, another state, with a net moment of 14.0 μB per formula unit, has a gap that is 0.17 eV narrower."], "on_the_method": {"known_error": "None applies, since it gives no value."}}, "run_times": {"this_property": ["The learned potential PET-OMat, first guess at the structure, which DFT may not use (32 atoms): 10 s on 4 vCPUs (AMD EPYC).", "The learned potential PET-OMat, screening and relaxations of candidate slabs, 7 runs: from 10 s (at most 96 atoms) to 6.1 min (at most 200 atoms, 8 faces) on 16 vCPUs, summing to 20 min.", "r²SCAN single point, 28 runs (spin-polarised): from 21 s (32 atoms, 32 k-points) to 26 min (160 atoms, 8 k-points, cell with vacuum) on 16 vCPUs, summing to 2.6 h.", "r²SCAN single point, 8 runs (spin-polarised, cell with vacuum): from 16 min to 51 min (both of those: 160 atoms, 30 k-points) on 32 vCPUs, summing to 3.6 h.", "r²SCAN relaxation in a fixed cell, 5 runs (3 k-points, spin-polarised, cell with vacuum): from 92 s (96 atoms, 6 steps) to 8.9 min (160 atoms, 11 steps) on 16 vCPUs, summing to 27 min.", "r²SCAN relaxation in a fixed cell, 2 runs (spin-polarised, cell with vacuum): 6.7 min (192 atoms, 3 k-points, 7 steps) and 23 min (160 atoms, 14 k-points, 6 steps) on 32 vCPUs (AMD EPYC).", "r²SCAN single point with band energies, 2 runs (spin-polarised, cell with vacuum): 14 min (160 atoms, 10 k-points, bands at 22 k-points) and 45 min (192 atoms, 5 k-points, bands at 14 k-points) on 16 vCPUs.", "r²SCAN single point with band energies (160 atoms, 30 k-points, bands at 14 k-points, spin-polarised, cell with vacuum): 22 min on 32 vCPUs (AMD EPYC).", "r²SCAN single point with band energies (32 atoms, 16 k-points, bands at 1 k-point, spin-polarised): 35 s on 4 vCPUs (Intel Xeon).", "HSE06 single point with band energies (32 atoms, 16 k-points, bands at 1 k-point, spin-polarised): 1.9 min on 16 vCPUs (AMD EPYC).", "HSE06 single point (96 atoms, 4 k-points, spin-polarised, cell with vacuum): 6.9 min on 32 vCPUs (AMD EPYC).", "Together these used 219 vCPU-hours.", "These runs were for 9 cuts of its faces together."]}}